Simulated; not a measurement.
{"formula": "RbLuP2S6", "space_group": "P-1", "property": "orbital make-up of the electronic states", "method": {"name": "r²SCAN, with Löwdin's projections of the states", "program": "our DFT code", "known_error": "In our tests on 61 crystals, our DFT code and VASP agreed within 0.05 eV on a centre and 1 point on a share nine times in ten, but another choice of orbitals often changes a share by 10 to 60% of itself, and typically moves a centre by 0.1 eV, or by 0.3 for an early metal's d and 0.7 for a metal's p."}, "notes": ["Our DFT code projects the states on free atoms' orbitals, made orthogonal by Löwdin's method, and our own script averages over energy, so counts and shares are approximate.", "A shell's centre is the mean energy of the middle 80% of its filled states, over all its element's atoms, and its marks are the means around their 10% and 90% points. Its count includes its share of the bonds, so a formally empty shell has one too.", "Energies are from the valence-band top, and states are counted down to −12 eV, or −17 for Rb 4p, Lu 5d, P 3p and S 3p. A shell may have gaps between its marks, so its centre is a mean and needn't be a level. Weight in a distant band can pull a mark far out, and the centre too.", "The shares of the highest filled and the lowest empty state are means over any states that are degenerate with them. Those within 0.3 eV can differ, since a flatter band nearby can outweigh that state.", "The rest of the states lies in shells that aren't named, such as most elements' outer s, or in no orbital, as between the atoms. Most metals' empty p shells aren't projected on, so their neighbours' counts and shares take in part of that weight.", "The d shell of Lu is wide enough to take in part of the neighbours' states, so its weight in the filled states can be too high.", "r²SCAN puts Lu's filled 4f levels too high, so their centre is too shallow.", "These states are calculated without spin–orbit coupling, which would split Lu 4f and Rb 4p.", "The remaining notes are on the crystal's structure and ground state.", "The gap in r²SCAN is typically 20 to 30% too narrow, by our tests."], "structure": {"cell": {"a": 7.093, "b": 7.267, "c": 9.647, "alpha": 94.51, "beta": 94.11, "gamma": 89.56}, "sites": [["Rb", "2i", 0.0038, 0.0854, 0.2482], ["Lu", "2i", 0.4489, 0.6125, 0.2746], ["P", "2i", 0.1586, 0.5152, 0.9847], ["P", "2i", 0.4511, 0.8888, 0.562], ["S", "2i", 0.1803, 0.4722, 0.7755], ["S", "2i", 0.2115, 0.7839, 0.4579], ["S", "2i", 0.2365, 0.769, 0.0678], ["S", "2i", 0.3074, 0.3313, 0.0955], ["S", "2i", 0.3501, 0.3156, 0.4589], ["S", "2i", 0.4378, 0.0153, 0.753]], "relaxed_in": "r²SCAN", "starting_structure": "a guess, made by putting other elements into another crystal's structure, and relaxing or resizing it with learned potentials"}, "values": {"filled_shells": {"Rb 4p": {"electrons_per_atom": 6.0, "centre_eV": -9.63, "lower_mark_eV": -9.7, "upper_mark_eV": -9.5}, "Lu 5d": {"electrons_per_atom": 1.7, "centre_eV": null, "lower_mark_eV": null, "upper_mark_eV": -0.7}, "Lu 4f": {"electrons_per_atom": 14.0, "centre_eV": -4.15, "lower_mark_eV": -4.2, "upper_mark_eV": -4.1}, "P 3p": {"electrons_per_atom": 2.9, "centre_eV": null, "lower_mark_eV": null, "upper_mark_eV": -2.7}, "S 3p": {"electrons_per_atom": 4.6, "centre_eV": -2.07, "lower_mark_eV": -5.5, "upper_mark_eV": -0.4}}, "shares_within_0.3_eV_of_the_valence_band_top_percent": {"S 3p": 91, "Lu 5d": 3, "P 3p": 3, "the rest": 4}, "shares_within_0.3_eV_of_the_conduction_band_bottom_percent": {"Lu 5d": 31, "S 3p": 25, "P 3p": 13, "the rest": 30}, "shares_of_the_highest_filled_state_percent": {"S 3p": 88, "P 3p": 4, "Lu 5d": 3, "the rest": 5}, "shares_of_the_lowest_empty_state_percent": {"Lu 5d": 28, "S 3p": 27, "P 3p": 11, "the rest": 34}}, "ground_state": {"method": "r²SCAN", "program": "our DFT code", "energy_above_hull_meV_per_atom": 0, "magnetic_order": "none"}, "notes_on_the_results": {"notes": ["Part of Lu 5d lies far down, among the s bands, which pull its lower mark down to −12.8 eV, and can pull its centre too, which comes out at −3.58 eV, so neither is given as a value.", "Part of P 3p lies far down, among the s bands, which pull its lower mark down to −12.7 eV, and can pull its centre too, which comes out at −6.87 eV, so neither is given as a value.", "The highest energy at which Rb 4p holds most of the states is −9.53 eV, and the next band begins 0.05 eV above that."]}, "run_times": {"this_property": ["Our DFT code, r²SCAN single point with density of states (20 atoms, 48 k-points, 384-point k-mesh for the density of states): 94 s on 16 vCPUs (Intel Xeon)."]}}